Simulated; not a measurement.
{"property": "nucleation of a metal on a surface: a small cluster", "metal": "W", "atoms": 3, "substrate": "Ge(100)-(2×1), with one H on each dimer atom", "series": ["W clusters on Ge(100)-(2×1), with one H on each dimer atom, by the number of atoms", "Clusters of 3 atoms on Ge(100)-(2×1), with one H on each dimer atom, by the metal", "Clusters of 3 W atoms, by the substrate"], "slab": "The slab was cut from the bulk crystal, with 7 atomic layers and an H-capped back. The lowest 2 layers and their H are held. Its cell has 80 atoms.", "method": "Plane-wave PAW DFT, with a dipole correction, a 2×2 k-mesh shifted off Γ and 0.03 eV of Gaussian smearing, from which the energies are extrapolated to none. r²SCAN+rVV10 (cutoff 510 eV) chose the structures. PBEsol (510 eV) and rev-vdW-DF2 (510 eV) relaxed those again wherever they give a value, with no wider search. All are on r²SCAN+rVV10's lattice. In the DFT code each final energy had a search for lower electronic states with collinear spins, which doesn't try every magnetic order. There is no spin–orbit, zero-point or thermal term, and no vibrations were calculated. The free atom is in each method's lowest state, which needn't be the real atom's.", "search": "The learned potentials PET-MAD-S v1.6.0 and PET-OMat-S v1.0.0 (with D3) and a third one relaxed 594 random, grown and altered starts, some of them as deep as the lone adatom, and any that split or came within 4.3 Å of its periodic image was dropped. r²SCAN+rVV10 at 450 eV on a 1×1 k-mesh shifted off Γ began to relax 17 of their low structures, and went on with 2, of which 1 had the full settings. A potential also chose some of the relaxations' steps, but every structure here ends on DFT's own forces (at most 0.06 eV/Å, or 0.08 in the other relaxed methods). The lone adatom was relaxed from a structure that another search had found.", "definitions": "On the learned potentials most of this metal's clusters break bonds of this surface, so flat and heaped ones aren't compared. The energies are of the lowest structure that was met by relaxing clusters onto the surface, and include any reaction, so the binding against free atoms is only a lower bound. A positive binding is a gain.", "known_errors": "This method missed our own marks against measurements. In r²SCAN+rVV10, dimers' binding on metals had a median error of 47% (0.09 eV; always guessing the measured median gives 34%), too strong in 6 of 14, with the right sign in 10 of 11 changes over 0.1 eV. Lone atoms' binding, nearly all on metals, had a median error of 26% (0.53 eV; always guessing the measured median gives 15%), too strong in 21 of 26, with the right sign in 48 of 62 changes over 0.1 eV. Whether the flat cluster of six is the lower gave the observed wetting in 50 of 59 pairs, and wrongly said 'wets' in 9 and 'does not wet' in 0, while guessing that metals alone are wetted gets 50. No nitride, silica or passivated face was among these. A search of twice the effort from another seed, on 5 random pairs of this sort, ended over 0.1 eV lower for 3 of 10 structures and as much higher for 1 (by at most 0.6 eV, or 4% of that one's binding against free atoms).", "doubts": ["Some of these results are doubtful; see the notes after them."], "energies_eV": {"binding per atom, against lone adatoms": {"r²SCAN+rVV10": 0.88, "PBEsol": 0.62, "rev-vdW-DF2": 0.71}, "energy per atom over the bulk metal": {"r²SCAN+rVV10": 2.4, "PBEsol": 2.1, "rev-vdW-DF2": 2.04}, "binding per atom, against free atoms": {"r²SCAN+rVV10": 5.95, "PBEsol": 7.05, "rev-vdW-DF2": 6.69}}, "agreement_on_the_sign": {"binding per atom, against lone adatoms": "all 3 methods agree"}, "structures_in_r²SCAN+rVV10": {"surface_cell_ang": [[11.31, 0.0], [0.0, 11.31]], "lowest": {"shape": "planar", "distances_between_neighbours_ang": [2.45, 2.46, 2.5], "each_atom's_nearest_in_the_slab_ang": ["H 1.72, H 1.89, H 1.89, Ge 2.61, Ge 2.68, Ge 2.73", "H 1.72, H 1.88, H 1.89, Ge 2.60, Ge 2.65, Ge 2.73", "H 1.70, Ge 2.77, Ge 2.80, Ge 2.83, Ge 2.89, Ge 2.97"], "heights_over_the_clean_slab's_highest_atom_but_H_ang": [1.15, 1.15, -0.32], "slab_bonds_parted": {"Ge–H": 5}, "largest_move_of_a_slab_atom_but_H_ang": 0.53, "bader_charge_e": 2.58, "atoms'_Hirshfeld_moments_muB": [0.0, 0.0, 0.0], "moment_of_the_cell_muB": 0.0, "highest_filled_and_lowest_empty_level_on_the_mesh_from_the_vacuum_eV": [-5.17, -4.38], "binding_within_the_cluster_lifted_off_and_frozen_eV": 7.08, "binding_of_that_frozen_cluster_to_the_slab_eV": 10.77, "distance_to_its_periodic_image_ang": 9.4, "atoms_from_its_middle_ang": ["W -0.48 1.23 0.49", "W 1.25 -0.52 0.49", "W -0.77 -0.71 -0.98"], "nearest_slab_atoms_ang": ["H -1.72 -1.66 0.06", "H 0.99 -1.55 1.83", "H -1.54 0.95 1.82", "H 0.62 0.58 1.87", "H 1.38 1.34 0.19", "Ge 3.64 -0.09 -0.45", "Ge -0.10 3.65 -0.40", "Ge 0.92 -2.91 -0.59", "Ge -2.92 0.98 -0.60", "Ge 1.87 -1.04 -2.11", "Ge -0.98 1.87 -2.12", "Ge 0.39 0.35 -3.50", "Ge -2.44 -2.46 -3.18", "Ge -3.93 -0.93 -1.85", "Ge -0.94 -3.98 -1.87"]}}, "lone_adatom": {"binding_against_the_free_atom_eV": {"r²SCAN+rVV10": 5.07, "PBEsol": 6.43, "rev-vdW-DF2": 5.99}, "in_r²SCAN+rVV10": {"each_atom's_nearest_in_the_slab_ang": ["H 1.71, H 1.71, Ge 2.50, Ge 2.50, Ge 2.78, Ge 2.78, Ge 2.78, Ge 2.78"], "heights_over_the_clean_slab's_highest_atom_but_H_ang": [-0.84], "slab_bonds_parted": {"Ge–Ge": 1, "Ge–H": 2}, "largest_move_of_a_slab_atom_but_H_ang": 1.0, "bader_charge_e": 0.67, "atoms'_Hirshfeld_moments_muB": [0.0], "moment_of_the_cell_muB": 0.0, "highest_filled_and_lowest_empty_level_on_the_mesh_from_the_vacuum_eV": [-5.16, -3.74]}}, "free_atom's_unpaired_electrons": {"r²SCAN+rVV10": 6.0, "PBEsol": 6.0, "rev-vdW-DF2": 6.0, "HSE06+D3(BJ)": 6.0}, "bulk_metal_cohesive_energy_eV": {"r²SCAN+rVV10": 8.35, "PBEsol": 9.14, "rev-vdW-DF2": 8.73}, "clean_slab_in_r²SCAN+rVV10": {"band_edges_from_the_vacuum_on_a_2x2_mesh_through_Gamma_eV": [-4.9, -3.54]}, "other_runs": "Those of the lone adatom, the clean slab and the other references are in this pair's record of two atoms, and each smaller cluster's in its own.", "notes_on_the_results": {"doubts": ["The lone adatom lies 0.8 Å below the slab's highest atom but H, and so in the surface or a hollow of it.", "Under the lowest cluster, a slab atom over 4.5 Å away moved by 0.5 Å, so its energy may include a change of the surface itself.", "On the learned potentials, bonds of the slab parted under 100% of the clusters of four that were let down on it. Such structures are many, so a lower one may well have been missed, for the lone adatom too."]}, "run_times": ["relaxations with a learned potential, and not DFT, 2 runs (83 atoms): 14 to 18 s each on one shared H100.", "search for a cluster's structures on the learned potential PET-MAD-S v1.6.0 (83 atoms): 941 s on 8 vCPUs (Intel Xeon).", "search for a cluster's structures on the learned potential PET-OMat-S v1.0.0 (83 atoms): 953 s on 8 vCPUs (AMD EPYC).", "r²SCAN+rVV10 points of a first look at a cluster, in the DFT code, 5 runs (83 atoms): 488 to 910 s each on 8 vCPUs (AMD EPYC 9755, Intel Xeon).", "r²SCAN+rVV10 points of a first look at a cluster (first steps chosen on PET-MAD-S v1.6.0, corrected to them), in the DFT code, 3 runs (83 atoms): 539 to 690 s each on 8 vCPUs (AMD EPYC 9755).", "r²SCAN+rVV10 points of a first look at a cluster (first steps chosen on PET-OMat-S v1.0.0, corrected to them), in the DFT code (83 atoms): 1,080 s on 8 vCPUs (Intel Xeon).", "r²SCAN+rVV10 points that relax a cluster (first steps chosen on PET-MAD-S v1.6.0, corrected to them), in the DFT code, 2 runs (83 atoms): 58 to 201 s each on 8 vCPUs (AMD EPYC 9755).", "r²SCAN+rVV10 points that relax a cluster, with the search for lower states (first steps chosen on PET-MAD-S v1.6.0, corrected to them), in the DFT code (83 atoms): 921 s on 16 vCPUs (AMD EPYC 9755).", "search for a cluster's structures at the lone adatom's depth, on the learned potential PET-MAD-S v1.6.0, 2 runs (83 atoms): 163 to 165 s each on 16 vCPUs (AMD EPYC, Intel Xeon).", "search for a cluster's structures at the lone adatom's depth, on the learned potential PET-OMat-S v1.0.0, 2 runs (83 atoms): 138 to 155 s each on 16 vCPUs (AMD EPYC).", "r²SCAN+rVV10 points of a first look at a cluster (first steps chosen on PET-MAD-S v1.6.0, corrected to them), in the DFT code, 4 runs (83 atoms): 22 to 25 s each on one H100.", "r²SCAN+rVV10 points of a first look at a cluster (first steps chosen on PET-OMat-S v1.0.0, corrected to them), in the DFT code, 4 runs (83 atoms): 26 to 29 s each on one H100.", "PBEsol points that relax a cluster, with the search for lower states (first steps chosen on PET-MAD-S v1.6.0, corrected to them), in the DFT code (83 atoms): 309 s on 16 vCPUs (Intel Xeon 6975P-C).", "rev-vdW-DF2 points that relax a cluster, with the search for lower states (first steps chosen on PET-MAD-S v1.6.0, corrected to them), in the DFT code (83 atoms): 227 s on 16 vCPUs (AMD EPYC).", "r²SCAN+rVV10 single points of a cluster lifted off its slab, with the search for lower states, in the DFT code (3 atoms): 489 s on 8 vCPUs (AMD EPYC 9755)."]}